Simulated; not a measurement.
{"reaction": "MoH(O)2Br + SiH4 → MoH2(O)2 + SiH3Br", "what": "Exchange of ligands in the gas: Br on Mo changes places with H on the Si of SiH4.", "about": "One reaction of two uncharged molecules in the gas. The first is a precursor for atomic layer or chemical vapour deposition, a fragment of one or the product of its earlier exchanges, and the other a co-reactant, etchant, by-product or radical that it may meet. Such reactions run where doses overlap, and are only analogues of those on a surface. The reaction was listed by rule, so the same pair may react faster in another way, and its molecules may never have been made. Each is taken as a monomer, though some, such as BH3 and many of Al's, dimerise. Formulas show which atoms are joined, and no multiple bonds.", "method": {"program": "PySCF 2.15.1, in Gaussian basis sets with density fitting. Elements beyond Kr have scalar-relativistic core potentials, and lighter ones no relativity.", "search": "The learned potential OrbMol-v2 searched each molecule's shapes, conformers and spins. It sought the path from random guesses with the bonds half made, and by drawing the free molecules together, and followed each saddle down on both sides. Isomers of one complex are taken to interconvert freely.", "structures": "The lowest few forms of each molecule and the lowest path's saddles were relaxed in ωB97X-D3(BJ), in def2-TZVP with def2-SVP on C and H. So were that path's intermediates, and the reactants' complex and the deepest one where the potential binds them by over 34 kJ/mol, in one whole spin. That functional also gave the harmonic vibrations (by finite differences), the dipoles, the Mayer bond orders and the Hirshfeld charges, whose free atoms are spherical, spin-restricted Hartree–Fock ones.", "energies": "Single points on those structures in def2-TZVPD, with no counterpoise correction. ωB97M-V is the main method, and each molecule has the spin that is lowest in it. Open shells are unrestricted, and so is a singlet saddle, pair's complex or molecule with a partly filled d shell, where ωB97X-D3(BJ) finds that lower. Those states were tested for stability only in that functional, from which the others start. The d⁰ molecules of Cr, Ru and Os were tested too, unless a doubt says otherwise, but are taken as open shells only where all four functionals prefer that by 8 kJ/mol or more, since exact exchange favours it. Other singlet molecules are restricted and untested. r²SCAN has no exact exchange, and usually puts barriers too low. Spin–orbit coupling is left out, but for the levels of free O, OH and halogen atoms, which are from separate first-order PBE0 runs in our DFT code.", "CCSD(T)": "On restricted Hartree–Fock orbitals with a frozen core, in def2-TZVPP, plus MP2's change on going to def2-QZVPP. It isn't extrapolated to a complete basis. Transition metals' outer s and p shells, and the d shells of Ga to Br and In to I, are correlated in these valence bases with no counterpoise correction, which overbinds their saddles and complexes (by up to 26 kJ/mol, or 39%, in a few tests in MP2).", "thermal_terms": "Ideal gases at 1 bar, of rigid rotors with unscaled harmonic vibrations, each in one conformer. The entropy of modes under about 100 cm⁻¹ is damped by Grimme's formula. All the methods share these terms.", "rates": "Transition-state theory from the free reactants over each saddle, with Eckart's tunnelling. That is in series with their meeting, as hard spheres 5 Å across, and with the products' parting, by detailed balance with such a meeting (or for a single product, with its falling apart at kT/h). They're forward rates, in the limit of high pressure, with any complex in a steady state. An error of 10 kJ/mol changes one eightfold at 300 °C. The shared entropies' error can be tenfold too, and isn't in the spread."}, "known_errors": ["Against measurements on small molecules, ωB97M-V missed three of our five marks. Its reaction enthalpies are off by 7 kJ/mol on average (8%) in 27 cases with no transition metal, which passed, and by 20 (24%) in 14 with one, which missed. Its 16 rates of abstraction are off threefold on average, which passed. Its 12 other rates are off twentyfold, and their changes between like cases by 106%, which missed. The worst are its only two of transition metals: Ti(NMe2)4 with NH3 is ten million times too slow, for no known reason, and Fe(CO)4 with H2, which changes spin, 20,000 times too fast. Its 20 activation energies are off by 7 kJ/mol (42%), which missed. In that order CCSD(T), which lacks that Ti case, is off by 6%, 16%, elevenfold, eightfold and 21%. Four more cases have no calculated rate. Nearly all the rates are of silanes and germanes, and none is of Mo, W, Ru, Rh or Ir, nor of an exchange between centres, a silylation, an addition to an oxo or a transfer of O.", "In 47 random cases with a rate, most of them small, a separate search from other random starts gave one over ten times higher in 1 (2%), by 300,000 times, and over ten times lower in 2.", "DFT refines only the potential's lowest saddle for a stage, unless that fails. "], "molecules": {"MoH(O)2Br": {"spin": "singlet", "reacting_bonds": ["Mo–Br 2.39 Å, order 1.03"], "charges_e": ["Mo +0.83"], "dipole_D": 1.61, "symmetry_number": 1}, "SiH4": {"spin": "singlet", "reacting_bonds": ["Si–H 1.48 Å, order 0.96"], "charges_e": ["Si +0.29"], "dipole_D": 0.0, "symmetry_number": 12}, "MoH2(O)2": {"spin": "singlet", "reacting_bonds": ["Mo–H 1.72 Å, order 0.94"], "charges_e": ["Mo +0.86"], "dipole_D": 2.39, "symmetry_number": 2}, "SiH3Br": {"spin": "singlet", "reacting_bonds": ["Si–Br 2.21 Å, order 1.13"], "charges_e": ["Si +0.31"], "dipole_D": 1.37, "symmetry_number": 3}}, "reaction_enthalpy_at_298_K_kJ_mol": {"ωB97M-V": 65.0, "PW6B95-D3(BJ)": 73.8, "PBE0-D3(BJ)": 71.7, "r²SCAN-D4": 78.2, "CCSD(T)": 78.0, "range": "13.2 kJ/mol, 18% of their mean size", "signs": "agree"}, "of_which_zero_point_kJ_mol": 0.9, "reaction_entropy_at_298_K_J_mol_K": 6.5, "ωB97M-V_reaction_free_energy_at_1_bar_kJ_mol": {"100 °C": 62.6, "200 °C": 61.9, "300 °C": 61.2, "400 °C": 60.5}, "paths": [{"whole_spin": "singlet", "tries": 192, "path": "The lowest found. A lower one may exist.", "stages": [{"saddle_between": "the reactants' complex and the products' complex, by descents in DFT", "imaginary_mode_cm-1": "235i", "enthalpy_over_the_free_reactants_at_298_K_kJ_mol": {"ωB97M-V": 82.9, "PW6B95-D3(BJ)": 77.3, "PBE0-D3(BJ)": 70.2, "r²SCAN-D4": 79.0, "CCSD(T)": 82.9, "range": "12.7 kJ/mol, 16% of their mean size", "signs": "agree"}, "of_which_zero_point_kJ_mol": 7.6, "entropy_at_298_K_J_mol_K": -145.5, "parting": ["Mo–Br 2.55 Å, order 0.63", "Si–H 1.72 Å, order 0.39"], "forming": ["Mo–H 1.79 Å, order 0.53", "Si–Br 2.51 Å, order 0.61"], "other_bonds_between_the_two": ["Mo–Si 3.03 Å, order 0.26"], "charge_on_the_first_reactants_atoms_e": -0.03, "structure_Å": "Mo 0.00 0.00 0.00; Br -1.57 1.95 0.52; H -0.15 -1.54 -0.68; O 1.10 0.64 -1.08; O 0.66 -0.44 1.48; Si -2.99 -0.12 0.43; H -3.67 -0.74 -0.73; H -1.63 -0.49 -0.55; H -2.52 -1.07 1.46; H -4.04 0.74 1.05"}], "lowest_complexes_found": [{"what": "the products' complex", "enthalpy_over_the_free_reactants_at_298_K_kJ_mol": {"ωB97M-V": 27.0, "PW6B95-D3(BJ)": 31.2, "PBE0-D3(BJ)": 26.4, "r²SCAN-D4": 38.6, "range": "12.2 kJ/mol, 40% of their mean size", "signs": "agree"}, "entropy_at_298_K_J_mol_K": -135.4, "parting": ["Mo–Br 2.75 Å, order 0.45", "Si–H 2.62 Å, order 0.03"], "forming": ["Mo–H 1.72 Å, order 0.88", "Si–Br 2.26 Å, order 0.96"], "charge_on_the_first_reactants_atoms_e": -0.08}]}], "rates": {"°C": [100, 200, 300, 400], "log10_rate_constant_cm3_per_molecule_and_s": {"ωB97M-V": [-25.6, -23.0, -21.3, -20.1], "PW6B95-D3(BJ)": [-24.9, -22.4, -20.8, -19.7], "PBE0-D3(BJ)": [-23.9, -21.6, -20.2, -19.1], "r²SCAN-D4": [-25.1, -22.6, -21.0, -19.8], "CCSD(T)": [-25.6, -23.0, -21.3, -20.1], "range": [1.7, 1.4, 1.1, 1.0]}, "ωB97M-V_log10_chance_per_collision": [-16.3, -13.7, -12.0, -10.8], "ωB97M-V_limited_at_300_°C_by": "a saddle", "ωB97M-V_tunnelling_factor_at_the_highest_saddle": [1.0, 1.0, 1.0, 1.0]}, "run_times": ["search over shapes, conformers and spins, with the learned potential OrbMol-v2, 4 runs (5 atoms): 13 to 15 s each on 4 vCPUs (AMD EPYC, Intel Xeon).", "ωB97X-D3(BJ) relaxations and vibrations, and single points in four functionals, in PySCF (5 atoms): 125 s on 8 vCPUs (AMD EPYC).", "ωB97X-D3(BJ) relaxations and vibrations, and single points in four functionals, in PySCF, 3 runs (5 atoms): 24 to 118 s each on 4 vCPUs (AMD EPYC).", "search for a reaction's path, with the learned potential OrbMol-v2, 2 runs (10 atoms): 112 to 249 s each on 16 vCPUs (Intel Xeon).", "ωB97X-D3(BJ) saddle search and vibrations, and single points in four functionals, in PySCF (10 atoms): 1,449 s on 8 vCPUs (AMD EPYC).", "ωB97X-D3(BJ) relaxation of a complex, its vibrations, and single points in four functionals, in PySCF (10 atoms): 657 s on 8 vCPUs (AMD EPYC).", "CCSD(T) in a triple-zeta basis, and MP2 in that and a quadruple-zeta one, in PySCF (10 atoms): 1,161 s on 16 vCPUs (Intel Xeon).", "CCSD(T) in a triple-zeta basis, and MP2 in that and a quadruple-zeta one, in PySCF (5 atoms): 313 s on 8 vCPUs (AMD EPYC).", "CCSD(T) in a triple-zeta basis, and MP2 in that and a quadruple-zeta one, in PySCF, 3 runs (5 atoms): 31 to 125 s each on 4 vCPUs (AMD EPYC)."]}